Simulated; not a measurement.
{"material": "amorphous Si₆₉Ta₃₁ oxynitride with 29% N", "family": "silicate, aluminate and oxynitride glasses", "design": {"Al": 0, "Mg": 0, "Sr": 0, "La": 0, "Y": 0, "Sc": 0, "Ta": 31, "Ti": 0, "nitrogen": 29}, "nominal_atomic_percent": {"Si": 23.94, "Ta": 10.76, "O": 46.37, "N": 18.94}, "method": "One small cell of this glass, which a learned potential quenched from the melt. r²SCAN in the DFT code relaxed the atoms without spin, in a cell whose volume the potential had set, and HSE06 was run on the result. A gap lies between a cell's highest filled and lowest empty levels at Γ, so tail and defect states count. The formation energy is from the elements' crystals and O₂ and N₂ molecules, with no correction. The quench is many orders of magnitude faster than any real melt's, and the glass has no hydrogen or pores, so a deposited film may be denser or lighter. This composition may crystallise, unmix or lose nitrogen when it is really melted.", "check_against_measurements": "None of these values has been checked against measurements.", "atoms_in_the_cell": {"N": 16, "O": 36, "Si": 20, "Ta": 8}, "shows_crystalline_order": false, "formation_energy_ev_per_atom": -2.244, "r2scan_gap_ev": 3.081, "hse06_gap_ev": 3.984, "relaxation": {"converged": true, "steps": 9, "energy_change_ev": -0.34, "largest_force_left_ev_per_angstrom": 0.063}, "structure_from_the_learned_potential": {"cubic_cell_side_angstrom": 10.469, "positions_angstrom": {"N": [[5.522, 7.185, 5.726], [0.349, 5.67, 6.414], [8.195, 4.097, 2.742], [7.412, 1.234, 1.235], [9.016, 3.256, 10.433], [0.072, 3.318, 8.02], [4.074, 0.272, 8.596], [7.935, 9.101, 0.329], [3.12, 5.416, 0.491], [5.7, 7.25, 0.555], [4.529, 6.1, 8.357], [7.456, 1.857, 4.059], [3.256, 6.016, 5.701], [9.534, 0.5, 9.476], [3.623, 8.492, 6.976], [2.015, 3.256, 5.799]], "O": [[7.701, 6.943, 9.323], [3.079, 8.385, 9.66], [9.057, 3.279, 5.279], [8.055, 6.509, 6.879], [0.587, 5.079, 3.569], [9.462, 8.505, 8.039], [8.993, 10.044, 4.962], [0.13, 1.292, 6.18], [9.898, 5.938, 8.833], [8.037, 6.585, 1.521], [3.547, 3.015, 9.551], [5.865, 9.979, 6.637], [4.323, 2.574, 7.109], [0.383, 6.35, 1.361], [6.301, 4.62, 0.783], [1.221, 3.855, 0.138], [9.586, 8.606, 2.847], [1.366, 9.68, 8.292], [0.137, 1.403, 3.263], [7.907, 7.562, 4.533], [5.874, 8.76, 8.926], [4.549, 3.675, 4.702], [2.583, 0.454, 2.779], [2.008, 3.084, 2.46], [1.97, 5.067, 8.488], [4.349, 9.383, 4.384], [1.98, 1.667, 7.996], [3.064, 5.502, 3.18], [7.169, 9.728, 3.197], [5.757, 6.145, 2.945], [1.036, 1.338, 0.746], [3.628, 1.237, 5.016], [5.171, 0.879, 2.817], [6.935, 4.977, 5.019], [6.853, 0.628, 9.058], [0.145, 8.606, 10.361]], "Si": [[8.84, 6.996, 8.193], [0.405, 5.004, 7.935], [1.474, 1.559, 2.282], [5.709, 10.241, 8.281], [7.96, 0.265, 10.295], [3.634, 2.708, 5.638], [2.969, 9.359, 8.343], [8.397, 8.96, 3.918], [2.577, 4.313, 9.786], [3.924, 0.355, 3.702], [1.004, 2.43, 6.92], [4.881, 8.906, 5.85], [4.129, 6.812, 6.925], [6.831, 8.084, 10.059], [6.487, 6.087, 1.498], [6.805, 0.812, 2.818], [10.369, 9.495, 9.011], [7.798, 3.64, 4.282], [3.551, 1.883, 8.37], [7.179, 6.573, 5.56]], "Ta": [[7.627, 3.276, 1.193], [1.551, 5.114, 5.191], [1.625, 4.942, 1.906], [4.598, 5.525, 4.309], [9.412, 1.433, 4.701], [10.437, 2.305, 9.807], [9.515, 7.737, 1.196], [4.083, 6.821, 10.0]]}}, "structure_relaxed_by_dft": {"cubic_cell_side_angstrom": 10.469, "positions_angstrom": {"N": [[5.501, 7.145, 5.728], [0.284, 5.617, 6.387], [8.123, 3.997, 2.696], [7.419, 1.286, 1.249], [9.083, 3.346, 10.455], [10.466, 3.34, 8.052], [4.047, 0.274, 8.547], [7.924, 9.114, 0.344], [3.095, 5.463, 0.476], [5.674, 7.276, 0.597], [4.495, 6.123, 8.385], [7.582, 1.814, 4.141], [3.196, 5.992, 5.713], [9.494, 0.529, 9.499], [3.62, 8.491, 6.966], [1.958, 3.24, 5.816]], "O": [[7.724, 6.971, 9.375], [3.05, 8.402, 9.637], [9.298, 3.265, 5.131], [8.044, 6.575, 6.877], [0.649, 5.241, 3.499], [9.421, 8.562, 8.056], [9.075, 9.931, 4.92], [0.108, 1.249, 6.289], [9.92, 6.025, 8.812], [8.005, 6.558, 1.554], [3.584, 3.044, 9.55], [5.884, 9.935, 6.656], [4.277, 2.598, 7.11], [0.338, 6.277, 1.23], [6.229, 4.647, 0.758], [1.253, 3.839, 0.126], [9.6, 8.532, 2.778], [1.328, 9.708, 8.291], [0.204, 1.292, 3.274], [7.887, 7.515, 4.489], [5.816, 8.738, 8.962], [4.501, 3.698, 4.692], [2.68, 0.484, 2.739], [1.953, 3.102, 2.504], [1.952, 5.051, 8.457], [4.397, 9.403, 4.38], [1.945, 1.729, 8.079], [3.12, 5.539, 3.083], [7.225, 9.727, 3.164], [5.809, 6.106, 3.006], [1.042, 1.337, 0.76], [3.628, 1.25, 5.018], [5.256, 0.95, 2.893], [7.072, 4.904, 5.062], [6.802, 0.619, 9.092], [0.121, 8.649, 10.39]], "Si": [[8.82, 7.054, 8.198], [0.372, 5.009, 7.948], [1.509, 1.547, 2.273], [5.692, 10.212, 8.295], [7.931, 0.275, 10.323], [3.593, 2.721, 5.644], [2.928, 9.369, 8.323], [8.422, 8.897, 3.869], [2.599, 4.335, 9.765], [3.985, 0.386, 3.707], [0.953, 2.443, 6.978], [4.889, 8.895, 5.852], [4.095, 6.797, 6.924], [6.804, 8.101, 10.1], [6.445, 6.076, 1.522], [6.891, 0.833, 2.862], [10.336, 9.527, 9.038], [7.928, 3.581, 4.293], [3.534, 1.9, 8.384], [7.177, 6.511, 5.539]], "Ta": [[7.593, 3.31, 1.112], [1.493, 5.084, 5.191], [1.606, 4.928, 1.851], [4.509, 5.539, 4.275], [9.512, 1.321, 4.726], [10.419, 2.311, 9.835], [9.491, 7.667, 1.132], [4.067, 6.865, 10.012]]}}, "run_times": ["a learned potential's quench at 7 K/ps in LAMMPS, 4 melts to a run, 4 runs (398 to 403 atoms): 5,296 to 5,551 s each on 4 vCPUs (AMD EPYC).", "a learned potential's quench of 6 small cells in LAMMPS (81 atoms): 246 s on 4 vCPUs (AMD EPYC).", "r²SCAN relaxation, 6 runs (80 to 81 atoms): 41 to 74 s each on 16 vCPUs (AMD EPYC, Intel Xeon).", "r²SCAN single point, 6 runs (80 to 81 atoms): 7 to 19 s each on 16 vCPUs (AMD EPYC, Intel Xeon).", "HSE06 single point, 6 runs (80 to 81 atoms): 15 to 20 s each on 16 vCPUs (AMD EPYC)."]}